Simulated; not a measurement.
{"reaction": "Al(CH3CH(CH3)O)(CH3)2 + SiH3OH → Al(CH3CH(CH3)O)(OSiH3)(CH3) + CH4", "site": "SiH3OH stands for a lone silanol, in its smallest model. The surface is silica.", "what": "Exchange. It breaks Al–C and H–O, and makes Al–O and H–C.", "abbreviations": {"CH3CH(CH3)O": "isopropoxide"}, "about": "In area-selective deposition, unwanted growth often starts at a few sites or flaws of the surface that should stay bare. This is one first reaction at such a site, of a precursor, a fragment of one, an inhibitor, a co-reactant or a by-product. The second reactant is a small molecule that stands for one site of a surface, and its other groups only cap the bonds that would go on into the solid. It's free in the gas, so it lacks the solid's stiffness, crowding and neighbouring sites, and a cap that bends round and binds can set a value or a trend. Each molecule is taken as a monomer, though some dimerise, as many of Al's do. The entropies and rates are those of two free molecules, so they don't give a chance of sticking to a surface. The reaction was listed by rule, so the same pair may react faster in another way, and its molecules may never have been made. A complex may be held by a cap, and needn't be the lowest. Formulas show which atoms were joined at the start, and no multiple bonds.", "method": {"program": "PySCF 2.15.1, in Gaussian basis sets with density fitting. Elements beyond Kr have scalar-relativistic core potentials, and lighter ones no relativity.", "search": "The learned potential OrbMol-v2 searched each molecule's shapes, conformers and spins. It sought the path from random guesses with the bonds half made, and by drawing the free molecules together, and followed each saddle down on both sides. Isomers of one complex are taken to interconvert freely.", "structures": "The lowest few forms of each molecule and the lowest path's saddles were relaxed in ωB97X-D3(BJ), in def2-TZVP with def2-SVP on C and H. So were that path's intermediates, and the reactants' complex and the deepest one where the potential binds them by over 34 kJ/mol, in one whole spin. That functional also gave the harmonic vibrations (by finite differences), the dipoles, the Mayer bond orders and the Hirshfeld charges, whose free atoms are spherical, spin-restricted Hartree–Fock ones.", "energies": "Single points on those structures in def2-TZVPD, with no counterpoise correction. ωB97M-V is the main method, and each molecule has the spin that is lowest in it. Open shells are unrestricted, and so is a singlet saddle, pair's complex or molecule with a partly filled d shell, where ωB97X-D3(BJ) finds that lower. Those states were tested for stability only in that functional, from which the others start. The d⁰ molecules of Cr, Ru and Os were tested too, unless a doubt says otherwise, but are taken as open shells only where all four functionals prefer that by 8 kJ/mol or more, since exact exchange favours it. Other singlet molecules are restricted and untested. r²SCAN has no exact exchange, and usually puts barriers too low. Spin–orbit coupling is left out, but for the levels of free O, OH and halogen atoms, which are from separate first-order PBE0 runs in our DFT code.", "CCSD(T)": "On restricted Hartree–Fock orbitals with a frozen core, in def2-TZVPP, plus MP2's change on going to def2-QZVPP. It isn't extrapolated to a complete basis. Transition metals' outer s and p shells, and the d shells of Ga to Br and In to I, are correlated in these valence bases with no counterpoise correction, which overbinds their saddles and complexes (by up to 26 kJ/mol, or 39%, in a few tests in MP2).", "thermal_terms": "Ideal gases at 1 bar, of rigid rotors with unscaled harmonic vibrations, each in one conformer. The entropy of modes under about 100 cm⁻¹ is damped by Grimme's formula. All the methods share these terms.", "rates": "Transition-state theory from the free reactants over each saddle, with Eckart's tunnelling. That is in series with their meeting, as hard spheres 5 Å across, and with the products' parting, by detailed balance with such a meeting (or for a single product, with its falling apart at kT/h). They're forward rates, in the limit of high pressure, with any complex in a steady state. An error of 10 kJ/mol changes one eightfold at 300 °C. The shared entropies' error can be tenfold too, and isn't in the spread."}, "known_errors": ["Against measurements on small molecules, ωB97M-V missed three of our five marks. Its reaction enthalpies are off by 7 kJ/mol on average (8%) in 27 cases with no transition metal, which passed, and by 20 (24%) in 14 with one, which missed. Its 16 rates of abstraction are off threefold on average, which passed. Its 12 other rates are off twentyfold, and their changes between like cases by 106%, which missed. The worst are its only two of transition metals: Ti(NMe2)4 with NH3 is ten million times too slow, for no known reason, and Fe(CO)4 with H2, which changes spin, 20,000 times too fast. Its 20 activation energies are off by 7 kJ/mol (42%), which missed. In that order CCSD(T), which lacks that Ti case, is off by 6%, 16%, elevenfold, eightfold and 21%. Four more cases have no calculated rate. Nearly all the rates are of silanes and germanes, and none is of Mo, W, Ru, Rh or Ir, nor of an exchange between centres, a silylation, an addition to an oxo or a transfer of O.", "In 47 random cases with a rate, most of them small, a separate search from other random starts gave one over ten times higher in 1 (2%), by 300,000 times, and over ten times lower in 2.", "DFT refines only the potential's lowest saddle for a stage, unless that fails. ", "No site's model was checked against a measurement on a surface. So a small difference between two sites may be chance."], "molecules": {"Al(CH3CH(CH3)O)(CH3)2": {"spin": "singlet", "reacting_bonds": ["Al–C 1.95 Å, order 1.08"], "charges_e": ["Al +0.61"], "dipole_D": 0.99, "symmetry_number": 1}, "SiH3OH": {"spin": "singlet", "reacting_bonds": ["H–O 0.96 Å, order 0.94"], "dipole_D": 1.35, "symmetry_number": 1}, "Al(CH3CH(CH3)O)(OSiH3)(CH3)": {"spin": "singlet", "reacting_bonds": ["Al–O 1.69 Å, order 1.12"], "charges_e": ["Al +0.67"], "dipole_D": 0.5, "symmetry_number": 1}, "CH4": {"spin": "singlet", "reacting_bonds": ["H–C 1.10 Å, order 1.00"], "dipole_D": 0.0, "symmetry_number": 12}}, "reaction_enthalpy_at_298_K_kJ_mol": {"ωB97M-V": -166.8, "PW6B95-D3(BJ)": -172.2, "PBE0-D3(BJ)": -162.2, "r²SCAN-D4": -170.6, "CCSD(T)": -169.4, "range": "10.0 kJ/mol, 6% of their mean size", "signs": "agree"}, "of_which_zero_point_kJ_mol": 3.8, "reaction_entropy_at_298_K_J_mol_K": -49.8, "ωB97M-V_reaction_free_energy_at_1_bar_kJ_mol": {"100 °C": -147.7, "200 °C": -141.8, "300 °C": -135.7, "400 °C": -129.3}, "paths": [{"whole_spin": "singlet", "tries": 208, "path": "The lowest found. A lower one may exist.", "stages": [{"saddle_between": "the reactants' complex and the products' complex, by descents on the potential, whose saddle is like this one", "imaginary_mode_cm-1": "1136i", "enthalpy_over_the_free_reactants_at_298_K_kJ_mol": {"ωB97M-V": -18.7, "PW6B95-D3(BJ)": -20.6, "PBE0-D3(BJ)": -27.9, "r²SCAN-D4": -35.3, "range": "16.6 kJ/mol, 65% of their mean size", "signs": "agree"}, "of_which_zero_point_kJ_mol": -2.3, "entropy_at_298_K_J_mol_K": -189.1, "parting": ["Al–C 2.10 Å, order 0.74", "H–O 1.15 Å, order 0.50"], "forming": ["Al–O 1.89 Å, order 0.57", "H–C 1.54 Å, order 0.33"], "other_bonds_between_the_two": ["Al–H 1.82 Å, order 0.14"], "charge_on_the_first_reactants_atoms_e": -0.02, "structure_Å": "Al 0.00 0.00 0.00; C 1.16 1.06 -1.14; H 1.64 0.43 -1.90; H 0.59 1.84 -1.68; H 1.95 1.56 -0.57; C -0.63 0.95 1.77; H -1.40 0.52 2.43; H 0.03 1.60 2.37; H -1.18 1.64 1.10; C -3.63 -0.77 -0.24; H -3.52 0.23 0.21; H -3.85 -0.63 -1.31; H -4.49 -1.27 0.23; C -2.35 -1.58 -0.08; H -2.15 -1.69 1.01; C -2.47 -2.98 -0.68; H -1.53 -3.54 -0.54; H -3.29 -3.54 -0.20; H -2.67 -2.90 -1.76; O -1.27 -0.90 -0.70; O 0.93 -1.08 1.25; H 0.30 -0.28 1.77; Si 0.94 -2.70 1.59; H -0.36 -3.09 2.21; H 1.14 -3.45 0.33; H 2.04 -2.99 2.54"}], "lowest_complexes_found": [{"what": "the reactants' complex", "enthalpy_over_the_free_reactants_at_298_K_kJ_mol": {"ωB97M-V": -99.9, "PW6B95-D3(BJ)": -101.7, "PBE0-D3(BJ)": -100.5, "r²SCAN-D4": -101.1, "range": "1.8 kJ/mol, 2% of their mean size", "signs": "agree"}, "entropy_at_298_K_J_mol_K": -200.1, "parting": ["Al–C 1.95 Å, order 1.09", "H–O 0.96 Å, order 0.94"], "forming": ["Al–O 1.88 Å, order 0.56", "H–C 3.65 Å, order 0.00"], "other_bonds_between_the_two": ["O–Si 1.93 Å, order 0.54"], "charge_on_the_first_reactants_atoms_e": 0.03}]}], "rates": {"°C": [100, 200, 300, 400], "log10_rate_constant_cm3_per_molecule_and_s": {"ωB97M-V": [-13.7, -14.2, -14.4, -14.6], "PW6B95-D3(BJ)": [-13.5, -14.0, -14.3, -14.5], "PBE0-D3(BJ)": [-12.5, -13.2, -13.6, -13.9], "r²SCAN-D4": [-11.4, -12.4, -12.9, -13.3], "range": [2.3, 1.8, 1.5, 1.3]}, "ωB97M-V_log10_chance_per_collision": [-4.3, -4.8, -5.1, -5.3], "ωB97M-V_limited_at_300_°C_by": "a saddle", "ωB97M-V_tunnelling_factor_at_the_highest_saddle": [1.0, 1.0, 1.0, 1.0]}, "doubts": ["Some of these results are doubtful; see the notes after them."], "notes_on_the_results": {"doubts": ["Its highest saddle lies below the free reactants in electronic energy, where transition-state theory overstates the rate. No barrier was sought on the way into the complex before it."]}, "run_times": ["search over shapes, conformers and spins, with the learned potential OrbMol-v2, 4 runs (5 to 21 atoms): 9 to 93 s each on 4 vCPUs (AMD EPYC, Intel Xeon).", "ωB97X-D3(BJ) relaxations and vibrations, and single points in four functionals, in PySCF, 2 runs (20 to 21 atoms): 726 to 1,555 s each on 8 vCPUs (AMD EPYC).", "ωB97X-D3(BJ) relaxations and vibrations, and single points in four functionals, in PySCF, 2 runs (5 to 6 atoms): 15 to 55 s each on 4 vCPUs (AMD EPYC).", "search for a reaction's path, with the learned potential OrbMol-v2, 2 runs (26 atoms): 524 to 736 s each on 16 vCPUs (AMD EPYC, Intel Xeon).", "ωB97X-D3(BJ) saddle search and vibrations, and single points in four functionals, in PySCF (26 atoms): 2,404 s on 8 vCPUs (AMD EPYC).", "ωB97X-D3(BJ) relaxation of a complex, its vibrations, and single points in four functionals, in PySCF (26 atoms): 2,651 s on 8 vCPUs (AMD EPYC).", "CCSD(T) in a triple-zeta basis, and MP2 in that and a quadruple-zeta one, in PySCF (20 atoms): 2,099 s on 16 vCPUs (Intel Xeon).", "CCSD(T) in a triple-zeta basis, and MP2 in that and a quadruple-zeta one, in PySCF, 2 runs (5 to 6 atoms): 7 to 28 s each on 4 vCPUs (AMD EPYC).", "CCSD(T) in a triple-zeta basis, and MP2 in that and a quadruple-zeta one, in PySCF (21 atoms): 3,156 s on 32 vCPUs (AMD EPYC)."]}